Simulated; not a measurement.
{"material": "P6₃/mmc C(0001) on F-43m CuI(110)", "family": "metals on semiconductors and insulators", "design": {"substrate": "CuI", "film": "C P6_3/mmc", "fit": 1}, "method": "One abrupt interface between two stoichiometric slabs in vacuum, at 0 K, with the film strained to the substrate. Indices are on the axes of each space group's standard setting. Each crystal was relaxed beforehand in r²SCAN+rVV10 in VASP. The learned potential PET-MAD ranked its faces and endings, and with D3 chose the arrangement, and but for magnetic metals and some other magnets set the film's thinning and inner displacements and each slab's far face, which DFT holds as they are. r²SCAN+rVV10 in our DFT code (PAW, 480 eV, dipole correction) relaxed up to 6 Å on each side of the interface, and the same atoms of each slab alone, for up to three pairs of endings. The values are those of the pair with the highest work of separation less the cost of its two cuts, which is the potential's less what the bare slabs gain in DFT. Band edges are those of the unstrained bulk crystals in HSE06, plus any spin–orbit shift from r²SCAN in VASP, lined up by the atoms' potentials in each slab's middle, and followed to the interface along any field there.", "check_against_measurements": {"summary": "The barriers were compared with published measurements on 249 pairs, whatever face was measured and with a pair's two barriers related by its measured gap, and were 0.45 eV off for electrons and 0.53 for holes (root mean square), with the largest misses on wide gaps. Their differences between two substrates under one metal beat predicting none, though for electrons only narrowly without the gaps of over 5 eV, but those between two metals on one substrate didn't: they were 0.44 eV off against 0.38, though 70% of those measured at 0.2 eV or more had the right sign. The works were compared with those of 62 pairs, mostly from liquid drops on ceramics or glass and then raised by 28% (the median by which the solid metals' calculated surface energies exceed their liquids' measured surface tensions), and were 0.76 J/m² too high on average, most of all on nitrides, SiC and diamond, and their differences were worse than predicting none (1.04 against 0.54 J/m²). The dipole is unchecked. Where two metals' barriers were calculated to differ by 0.65 eV or more, the measured difference was typically a third of that, so a ranking of metals is the calculation's, and may not hold in real contacts. The 25 electron barriers that were calculated at 0.6 eV or less, with 1.5 eV or more for holes, were 0.5 eV too low on average. About a fifth of the library was added after this comparison: most of its magnets, ordered alloys and semimetals, every crystal of over 24 atoms, and those with Pr, Nd or a noble gas. Eleven electron barriers with those metals, seven of them Cr's, were then 0.77 eV off, or 0.43 without Cr on BN, which was 2.2 eV too low. Three more were stopped unfinished.", "properties": {"electron barrier": {"bar": "missed, with an error in a change of substrate of 0.63 eV, against a bar of 0.40 and 1.31 for predicting no change", "least_change_taken_as_resolved": "0.65 eV"}, "hole barrier": {"bar": "missed, with an error in a change of substrate of 0.80 eV, against a bar of 0.40 and 1.71 for predicting no change", "least_change_taken_as_resolved": "0.8 eV"}}, "failed": {"a barrier's change between two metals on one substrate": "an error of 0.44 eV, against a bar of 0.40 and 0.38 for predicting no change", "work of separation": "an error in a change of 1.04 J/m², against a bar of 0.45 and 0.54 for predicting no change"}}, "known_limit": "Against measurements of liquid metals on crystals with a gap, this method's works of separation did worse than predicting no change. They are those of ideal, clean faces, and can be many times the measured ones, above all on diamond, SiC and nitrides. Our DFT code often warns that a k-mesh, which is shifted off Γ, lacks the crystal's symmetry. For 107 bulk crystals with that warning, the HSE06 gaps were within 0.1 eV of VASP's. Its effect on the slabs is untested.", "warnings": ["Nothing tests how far the two crystals would react in time, or whether this interface could be grown. Other faces, endings or oxygen contents can give very different values."], "caution": "Some of these results are doubtful; see the notes after them.", "substrate": {"formula": "CuI", "space_group": "F-43m", "lattice_lengths_A": [5.985, 5.985, 5.985], "face": "(110)", "cells_in_the_ending": 1, "outer_planes_before_relaxing": "CuI, CuI at 2.1 Å", "on_the_relaxed_bare_face": "each element's outermost atom lies at a depth of 0.0 Å for I and 1.3 Å for Cu", "hse06_gap_eV": 2.56, "r2scan_rvv10_gap_without_spin_orbit_coupling_eV": 1.67, "spin_orbit_coupling_included": true, "bare_ionisation_energy_eV": 5.44, "bare_electron_affinity_eV": 2.89}, "film": {"formula": "C", "space_group": "P6_3/mmc", "lattice_lengths_A": [2.456, 2.456, 6.64], "face": "(0001)", "cells_in_the_ending": 1, "outer_planes_before_relaxing": "C₂, C₂ at 3.3 Å", "note": "The lattice lengths are the unstrained crystal's, and the bare levels the strained film's.", "bare_work_function_eV": 4.17}, "fit": "10 cells of C(0001) on 2 of CuI(110), with [1-100] along [1-10], in 50.7 Å² and 116 atoms; the film is strained by −0.5% and −2.5% in the plane and +0.1% along its normal", "values": {"electron_barrier_eV": 1.39, "hole_barrier_eV": 1.17, "work_of_separation_J_per_m2": 0.22, "shortest_distance_across_A": 3.67, "interface_dipole_eV": -0.11}, "standard_errors": {"electron_barrier_eV": 0.21, "hole_barrier_eV": 0.21, "interface_dipole_eV": 0.21}, "definitions": {"electron_barrier_eV": "The substrate's conduction edge less the Fermi level.", "hole_barrier_eV": "The Fermi level less the substrate's valence edge.", "work_of_separation_J_per_m2": "The energy to part the interface into two relaxed slabs, with the film still strained.", "shortest_distance_across_A": "The shortest distance between an atom of the substrate and one of the film.", "interface_dipole_eV": "How far joining raises the film's levels against the substrate's, from where a common vacuum level puts them.", "standard_errors": "Rough allowances for tied endings, a field in a slab, charge in r²SCAN's bands or a semimetal's gap on the k-mesh. They aren't statistical, and leave out the method's own error."}, "search": ["the learned potential PET-MAD, with D3's dispersion, relaxed 32 placings, and has a work of separation of 0.18 J/m² for this one", "CuI ends, before relaxing and in one cell of its face, in CuI, CuI at 2.1 Å", "C ends, before relaxing and in one cell of its face, in C₂, C₂ at 3.3 Å"], "other_endings": [], "bonding": "shortest distance across 3.67 Å (C–I, the film's atom first); contacts within 1.17 times their covalent radii and 0.7 Å of both atoms' shortest: none", "structure": {"cell_A": [[4.232, 0.0, 0.0], [0.0, 11.97, 0.0], [0.0, 0.0, 44.8]], "symbols": "Cu I Cu I Cu I Cu I Cu I Cu I Cu I Cu I Cu I Cu I Cu I Cu I Cu I Cu I Cu I Cu I Cu I Cu I C C C C C C C C C C C C C C C C C C C C C C C C C C C C C C C C C C C C C C C C C C C C C C C C C C C C C C C C C C C C C C C C C C C C C C C C C C C C C C C C", "substrate_atoms": 36, "positions_from_the_learned_potential_A": [[4.21, 0.67, 7.99], [2.1, 1.43, 6.8], [2.14, 2.72, 8.98], [0.01, 4.35, 9.11], [0.01, 11.93, 11.11], [2.12, 1.45, 11.23], [2.12, 2.99, 13.31], [0.0, 4.49, 13.31], [0.0, 0.0, 15.42], [2.12, 1.5, 15.42], [2.12, 2.99, 17.54], [0.0, 4.49, 17.54], [4.18, 11.91, 19.82], [2.08, 1.42, 19.58], [2.35, 2.65, 21.85], [0.11, 4.27, 21.75], [3.92, 0.63, 22.63], [1.83, 1.29, 23.93], [4.21, 6.65, 7.99], [2.1, 7.42, 6.8], [2.14, 8.7, 8.98], [0.01, 10.33, 9.11], [0.01, 5.94, 11.11], [2.12, 7.43, 11.23], [2.12, 8.98, 13.31], [0.0, 10.47, 13.31], [0.0, 5.99, 15.42], [2.12, 7.48, 15.42], [2.12, 8.98, 17.54], [0.0, 10.47, 17.54], [4.19, 5.91, 19.81], [2.09, 7.39, 19.58], [2.33, 8.62, 21.84], [0.1, 10.23, 21.73], [3.93, 6.63, 22.68], [1.84, 7.33, 23.96], [0.09, 4.41, 38.0], [1.5, 4.41, 38.0], [0.14, 4.42, 34.47], [0.85, 5.61, 34.47], [0.15, 4.42, 30.7], [1.55, 4.42, 30.7], [0.32, 4.38, 27.12], [1.03, 5.58, 27.19], [0.09, 6.8, 38.0], [1.5, 6.8, 38.0], [0.14, 6.81, 34.47], [0.85, 8.01, 34.47], [0.15, 6.82, 30.88], [1.55, 6.82, 30.88], [0.32, 6.78, 27.35], [1.03, 7.97, 27.52], [2.21, 5.61, 38.0], [3.61, 5.61, 38.0], [2.26, 5.61, 34.47], [2.97, 6.81, 34.47], [2.26, 5.62, 30.76], [3.67, 5.62, 30.76], [2.43, 5.59, 27.2], [3.14, 6.78, 27.35], [0.09, 9.2, 38.0], [1.5, 9.2, 38.0], [0.14, 9.2, 34.47], [0.85, 10.4, 34.47], [0.15, 9.21, 31.12], [1.55, 9.21, 31.13], [0.32, 9.17, 27.65], [1.03, 10.37, 27.69], [2.21, 8.0, 38.0], [3.61, 8.0, 38.0], [2.26, 8.01, 34.47], [2.97, 9.2, 34.47], [2.26, 8.01, 31.02], [3.67, 8.01, 31.02], [2.43, 7.97, 27.53], [3.14, 9.17, 27.65], [0.09, 11.59, 38.0], [1.5, 11.59, 38.0], [0.14, 11.6, 34.47], [0.85, 0.82, 34.47], [0.15, 11.61, 31.11], [1.55, 11.61, 31.11], [0.32, 11.57, 27.62], [1.03, 0.8, 27.48], [2.21, 10.4, 38.0], [3.61, 10.4, 38.0], [2.26, 10.4, 34.47], [2.97, 11.6, 34.47], [2.26, 10.41, 31.16], [3.67, 10.41, 31.16], [2.43, 10.37, 27.69], [3.14, 11.57, 27.62], [0.09, 2.02, 38.0], [1.5, 2.02, 38.0], [0.14, 2.02, 34.47], [0.85, 3.22, 34.47], [0.15, 2.03, 30.85], [1.55, 2.02, 30.84], [0.32, 1.99, 27.3], [1.03, 3.18, 27.16], [2.21, 0.82, 38.0], [3.61, 0.82, 38.0], [2.26, 0.82, 34.47], [2.97, 2.02, 34.47], [2.26, 0.83, 30.99], [3.67, 0.83, 30.99], [2.44, 0.8, 27.48], [3.14, 1.99, 27.31], [2.21, 3.21, 38.0], [3.61, 3.21, 38.0], [2.26, 3.22, 34.47], [2.97, 4.41, 34.47], [2.26, 3.22, 30.73], [3.67, 3.22, 30.74], [2.43, 3.18, 27.16], [3.14, 4.38, 27.12]], "relaxed_positions_A": [[4.21, 0.67, 7.99], [2.1, 1.43, 6.8], [2.14, 2.72, 8.98], [0.01, 4.35, 9.11], [0.01, 11.93, 11.11], [2.12, 1.45, 11.23], [2.12, 2.99, 13.31], [0.0, 4.49, 13.31], [0.0, 0.0, 15.42], [2.12, 1.5, 15.42], [2.12, 2.99, 17.54], [0.0, 4.49, 17.54], [4.21, 11.92, 19.79], [2.1, 1.43, 19.6], [2.31, 2.69, 21.84], [0.09, 4.31, 21.77], [3.96, 0.66, 22.69], [1.87, 1.34, 23.94], [4.21, 6.65, 7.99], [2.1, 7.42, 6.8], [2.14, 8.7, 8.98], [0.01, 10.33, 9.11], [0.01, 5.94, 11.11], [2.12, 7.43, 11.23], [2.12, 8.98, 13.31], [0.0, 10.47, 13.31], [0.0, 5.99, 15.42], [2.12, 7.48, 15.42], [2.12, 8.98, 17.54], [0.0, 10.47, 17.54], [4.22, 5.91, 19.78], [2.11, 7.39, 19.59], [2.3, 8.65, 21.83], [0.08, 10.27, 21.74], [3.98, 6.65, 22.78], [1.89, 7.39, 23.99], [0.02, 4.41, 37.8], [1.43, 4.41, 37.8], [0.07, 4.42, 34.26], [0.78, 5.62, 34.26], [0.18, 4.41, 30.7], [1.59, 4.4, 30.7], [0.28, 4.4, 27.2], [0.99, 5.61, 27.27], [0.02, 6.81, 37.8], [1.43, 6.81, 37.8], [0.07, 6.81, 34.26], [0.78, 8.01, 34.26], [0.18, 6.8, 30.85], [1.59, 6.8, 30.85], [0.28, 6.8, 27.42], [0.99, 7.99, 27.59], [2.14, 5.61, 37.8], [3.54, 5.61, 37.8], [2.19, 5.62, 34.26], [2.9, 6.81, 34.26], [2.3, 5.6, 30.75], [3.7, 5.6, 30.75], [2.4, 5.6, 27.28], [3.1, 6.79, 27.43], [0.02, 9.2, 37.8], [1.43, 9.2, 37.8], [0.07, 9.21, 34.26], [0.78, 10.4, 34.26], [0.18, 9.19, 31.03], [1.58, 9.19, 31.03], [0.28, 9.18, 27.7], [0.99, 10.39, 27.73], [2.14, 8.0, 37.8], [3.54, 8.0, 37.8], [2.19, 8.01, 34.26], [2.9, 9.21, 34.26], [2.29, 7.99, 30.95], [3.7, 7.99, 30.95], [2.4, 7.99, 27.59], [3.11, 9.18, 27.7], [0.02, 11.6, 37.8], [1.43, 11.6, 37.8], [0.07, 11.6, 34.26], [0.78, 0.83, 34.26], [0.18, 11.59, 31.01], [1.58, 11.59, 31.0], [0.28, 11.59, 27.67], [0.99, 0.81, 27.54], [2.14, 10.4, 37.8], [3.54, 10.4, 37.8], [2.19, 10.4, 34.26], [2.9, 11.6, 34.26], [2.29, 10.39, 31.05], [3.7, 10.39, 31.05], [2.4, 10.39, 27.73], [3.11, 11.59, 27.67], [0.02, 2.02, 37.8], [1.43, 2.02, 37.8], [0.07, 2.02, 34.26], [0.78, 3.22, 34.26], [0.18, 2.01, 30.8], [1.59, 2.01, 30.81], [0.28, 2.0, 27.37], [1.0, 3.2, 27.24], [2.14, 0.82, 37.8], [3.54, 0.82, 37.8], [2.19, 0.83, 34.26], [2.9, 2.02, 34.26], [2.3, 0.81, 30.92], [3.7, 0.81, 30.92], [2.4, 0.82, 27.54], [3.11, 2.01, 27.38], [2.14, 3.22, 37.8], [3.54, 3.22, 37.8], [2.19, 3.22, 34.26], [2.9, 4.42, 34.26], [2.3, 3.2, 30.72], [3.71, 3.2, 30.72], [2.4, 3.2, 27.25], [3.11, 4.4, 27.2]], "largest_force_eV_per_A": 0.151}, "notes_on_the_results": {"warnings": ["C has few states at its Fermi level, which its faces, strain or doping can therefore move, and it's calculated without spin–orbit coupling. On this k-mesh its slab shows a gap of 0.42 eV, within which that level is unsure, and the standard errors allow half of it.", "The joined cell has rearranged, moving an atom of Cu in CuI by 1.4 Å, and another search could end elsewhere.", "Alone, the slab of CuI has rearranged, moving an atom of Cu by 1.4 Å, much as in the joined cell. Its bare levels are that slab's, and the work is measured against it."]}, "run_times": ["structure search with the learned potential PET-MAD and D3 (116 atoms): 586 s on 16 vCPUs (AMD EPYC).", "r²SCAN+rVV10 potentials and edges of a bulk crystal in our DFT code (2 atoms): 13 s on 16 vCPUs (Intel Xeon).", "HSE06 band edges of a bulk crystal in our DFT code (2 atoms): 7 s on 16 vCPUs (AMD EPYC).", "r²SCAN+rVV10 relaxation of a slab in our DFT code, 3 runs (36 to 116 atoms): 25 to 371 s each on 16 vCPUs (AMD EPYC).", "r²SCAN+rVV10 single point of a slab in our DFT code (116 atoms): 409 s on 60 vCPUs (Intel Xeon).", "r²SCAN+rVV10 single point of a slab in our DFT code, 2 runs (36 to 80 atoms): 79 to 202 s each on 16 vCPUs (AMD EPYC, Intel Xeon)."]}